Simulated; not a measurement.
{"material": "Pnma La₂TiO₅(001) on F-43m SiGe(110)", "family": "junctions of semiconductors and insulators", "design": {"substrate": "SiGe", "film": "La2TiO5", "fit": 1}, "method": "One abrupt interface between two stoichiometric slabs in vacuum, at 0 K, with the film strained to the substrate. Indices are on the axes of each space group's standard setting. Each crystal was relaxed beforehand in r²SCAN+rVV10 in VASP. The learned potential PET-MAD ranked its faces and endings, and with D3 chose the arrangement, and but for magnetic metals and some other magnets set the film's thinning and inner displacements and each slab's far face, which DFT holds as they are. r²SCAN+rVV10 in our DFT code (PAW, 480 eV, dipole correction) relaxed up to 6 Å on each side of the interface, and the same atoms of each slab alone, for up to three pairs of endings. The values are those of the pair with the highest work of separation less the cost of its two cuts, which is the potential's less what the bare slabs gain in DFT. Band edges are those of the unstrained bulk crystals in HSE06, plus any spin–orbit shift from r²SCAN in VASP, lined up by the atoms' potentials in each slab's middle, and followed to the interface along any field there.", "check_against_measurements": {"summary": "The valence offsets were compared with published measurements on 103 pairs, whatever face was measured, and the conduction offsets on 40, many of them derived from measured gaps. They were 0.91 and 0.93 eV off (root mean square). Half of the valence offsets were within 0.38 eV, but 19 missed by over 1 eV, and the worst by 3.9 eV. Sorted afterwards, those with a face that is said to be made neutral by a partly filled plane, or with a warning of a field, did no better than predicting no change, and those with a gap of over 6 eV were about 1.2 eV off. The work and the dipole are unchecked. About a fifth of the library was added after this comparison: most of its magnets, ordered alloys and semimetals, every crystal of over 24 atoms, and those with Pr, Nd or a noble gas.", "properties": {"valence offset": {"bar": "missed, with a mean error in a change of 0.92 eV, against a bar of 0.35 and 1.76 for predicting no change", "least_change_taken_as_resolved": "0.95 eV"}, "conduction offset": {"bar": "missed, with a mean error in a change of 0.70 eV, against a bar of 0.35 and 1.42 for predicting no change", "least_change_taken_as_resolved": "0.95 eV"}}}, "known_limit": "Our DFT code often warns that a k-mesh, which is shifted off Γ, lacks the crystal's symmetry. For 107 bulk crystals with that warning, the HSE06 gaps were within 0.1 eV of VASP's. Its effect on the slabs is untested.", "warnings": ["Only those faces of La₂TiO₅ that have small cells were tried, so it may have one of lower energy.", "Nothing tests how far the two crystals would react in time, or whether this interface could be grown. Other faces, endings or oxygen contents can give very different values."], "caution": "Some of these results are doubtful; see the notes after them.", "substrate": {"formula": "SiGe", "space_group": "F-43m", "lattice_lengths_A": [5.53, 5.53, 5.53], "face": "(110)", "cells_in_the_ending": 1, "outer_planes_before_relaxing": "SiGe, SiGe at 2.0 Å", "on_the_relaxed_bare_face": "each element's outermost atom lies at a depth of 0.0 Å for Ge and 0.8 Å for Si", "hse06_gap_eV": 1.01, "r2scan_rvv10_gap_without_spin_orbit_coupling_eV": 0.72, "spin_orbit_coupling_included": true, "bare_ionisation_energy_eV": 5.11, "bare_electron_affinity_eV": 4.1}, "film": {"formula": "La2TiO5", "space_group": "Pnma", "lattice_lengths_A": [10.996, 3.919, 11.378], "face": "(001)", "cells_in_the_ending": 1, "outer_planes_before_relaxing": "O, La at 0.3 Å, TiO₂ at 1.0 Å, O at 1.5 Å", "on_the_relaxed_bare_face": "each element's outermost atom lies at a depth of 0.0 Å for O, 0.2 Å for La and 0.9 Å for Ti", "note": "The lattice lengths are the unstrained crystal's, and the bare levels the strained film's.", "hse06_gap_eV": 5.09, "r2scan_rvv10_gap_without_spin_orbit_coupling_eV": 3.82, "spin_orbit_coupling_included": true, "bare_ionisation_energy_eV": 6.13, "bare_electron_affinity_eV": 1.04}, "fit": "1 cell of La₂TiO₅(001) on 2 of SiGe(110), with [010] along [1-10], in 43.3 Å² and 116 atoms; the film is strained by +0.6% and −0.2% in the plane and −0.2% along its normal", "values": {"valence_offset_eV": -3.66, "conduction_offset_eV": 0.42, "work_of_separation_J_per_m2": 1.82, "shortest_distance_across_A": 1.67, "interface_dipole_eV": -2.64, "alignment": "straddling (type I), with the lower conduction edge in SiGe and the higher valence edge in SiGe"}, "standard_errors": {}, "definitions": {"valence_offset_eV": "The film's valence edge less the substrate's.", "conduction_offset_eV": "The film's conduction edge less the substrate's.", "work_of_separation_J_per_m2": "The energy to part the interface into two relaxed slabs, with the film still strained.", "shortest_distance_across_A": "The shortest distance between an atom of the substrate and one of the film.", "interface_dipole_eV": "How far joining raises the film's levels against the substrate's, from where a common vacuum level puts them."}, "search": ["the learned potential PET-MAD, with D3's dispersion, relaxed 48 placings of 3 pairs of endings, and has a work of separation of 1.89 J/m² for this one", "SiGe ends, before relaxing and in one cell of its face, in SiGe, SiGe at 2.0 Å", "La₂TiO₅ ends, before relaxing and in one cell of its face, in O, La at 0.3 Å, TiO₂ at 1.0 Å, O at 1.5 Å", "the far face of SiGe, away from the interface, is capped with hydrogen, which the count of atoms includes"], "other_endings": ["in the same DFT with La₂TiO₅ ending in O, La at 0.5 Å, O at 0.8 Å, TiO at 2.6 Å (the cut goes through a plane of TiO₂, and leaves it partly filled, with O), which ranks 0.62 J/m² behind: valence offset −4.34 eV, conduction offset −0.26 eV, dipole −3.81 eV and work of separation 1.31 J/m², with a bare ionisation energy of 5.64 eV for La₂TiO₅ and O–Si nearest across (its joined cell's furthest atom, of O, moved 1.77 Å; less sure, for states deep in a bare slab's gap and a rearranged joined cell)", "in the same DFT with La₂TiO₅ ending in La, O at 0.3 Å, TiO₂ at 2.0 Å, O at 2.6 Å, which ranks 0.66 J/m² behind: valence offset −2.73 eV, conduction offset +1.36 eV, dipole −3.39 eV and work of separation 1.22 J/m², with a bare ionisation energy of 4.44 eV for La₂TiO₅ and O–Si nearest across (its joined cell's furthest atom, of O, moved 2.24 Å; less sure, for states deep in a bare slab's gap and a rearranged joined cell)"], "bonding": "shortest distance across 1.67 Å (O–Si, the film's atom first); contacts within 1.17 times their covalent radii and 0.7 Å of both atoms' shortest: O–Si 4.6 per nm² at 1.67–1.79 Å, La–Ge 2.3 per nm² at 3.03 Å, Ti–Ge 4.6 per nm² at 3.15–3.22 Å, La–Si 2.3 per nm² at 3.66 Å", "structure": {"cell_A": [[3.911, 0.0, 0.0], [0.0, 11.061, 0.0], [0.0, 0.0, 60.48]], "symbols": "Ge Si Ge Si Ge Si Ge Si Ge Si Ge Si Ge Si Ge Si Ge Si Ge Si Ge Si Ge Si H H Ge Si Ge Si Ge Si Ge Si Ge Si Ge Si Ge Si Ge Si Ge Si Ge Si Ge Si Ge Si H H O La O O Ti O La O O La O Ti O O La O O La O O Ti O La O O La O Ti O O La O O La O O Ti O La O O La O Ti O O La O O La O O Ti O La O O La O Ti O O La O", "substrate_atoms": 52, "positions_from_the_learned_potential_A": [[1.96, 2.75, 8.59], [0.01, 1.4, 8.57], [0.01, 0.0, 10.51], [1.96, 4.15, 10.51], [1.96, 2.77, 12.46], [0.0, 1.38, 12.46], [0.0, 0.0, 14.42], [1.96, 4.15, 14.42], [1.96, 2.77, 16.37], [0.0, 1.38, 16.37], [0.0, 5.53, 18.33], [1.96, 4.15, 18.33], [1.96, 2.77, 20.28], [0.0, 1.38, 20.28], [0.0, 0.0, 22.24], [1.96, 4.15, 22.24], [1.96, 2.77, 24.19], [0.0, 1.38, 24.19], [3.91, 11.0, 26.12], [1.95, 4.21, 26.14], [1.95, 2.74, 27.99], [3.9, 1.4, 27.99], [3.91, 0.47, 30.12], [1.95, 4.0, 30.02], [1.96, 3.64, 7.34], [0.01, 0.52, 7.37], [1.96, 8.28, 8.59], [0.01, 6.93, 8.57], [0.01, 5.53, 10.51], [1.96, 9.68, 10.51], [1.96, 8.3, 12.46], [0.0, 6.91, 12.46], [0.0, 5.53, 14.42], [1.96, 9.68, 14.42], [1.96, 8.3, 16.37], [0.0, 6.91, 16.37], [0.0, 11.06, 18.33], [1.96, 9.68, 18.33], [1.96, 8.3, 20.28], [0.0, 6.91, 20.28], [0.0, 5.53, 22.24], [1.96, 9.68, 22.24], [1.96, 8.3, 24.19], [0.0, 6.91, 24.19], [3.91, 5.59, 26.18], [1.95, 9.61, 26.19], [1.95, 8.32, 28.23], [3.9, 6.85, 28.25], [3.91, 5.34, 30.16], [1.95, 10.13, 29.94], [1.96, 9.17, 7.34], [0.01, 6.05, 7.37], [3.91, 3.53, 53.14], [1.95, 4.84, 52.92], [0.01, 6.26, 52.28], [0.01, 9.88, 52.59], [1.95, 10.04, 52.15], [1.95, 0.55, 51.41], [3.91, 2.14, 51.23], [1.95, 3.52, 51.02], [1.96, 8.96, 50.74], [0.0, 7.45, 50.42], [1.96, 6.2, 49.63], [1.97, 4.44, 49.35], [3.91, 3.95, 49.33], [3.91, 0.94, 49.08], [1.95, 10.61, 48.68], [3.91, 9.07, 48.36], [1.95, 4.03, 47.56], [3.91, 2.5, 47.24], [1.95, 1.1, 46.8], [1.95, 9.21, 46.54], [3.91, 8.72, 46.5], [3.91, 7.04, 45.95], [1.95, 5.5, 45.52], [3.91, 4.15, 45.37], [3.91, 9.68, 44.87], [1.96, 11.03, 44.71], [3.91, 1.51, 44.27], [3.91, 3.19, 43.73], [1.95, 3.68, 43.69], [1.95, 6.64, 43.43], [3.91, 8.03, 43.0], [1.95, 9.56, 42.68], [3.91, 3.51, 41.87], [1.95, 5.04, 41.56], [0.0, 6.44, 41.12], [3.91, 9.39, 40.87], [1.96, 9.88, 40.82], [1.95, 0.49, 40.27], [3.91, 2.03, 39.84], [1.95, 3.38, 39.69], [1.95, 8.91, 39.19], [3.91, 7.57, 39.03], [1.95, 6.02, 38.61], [1.95, 4.34, 38.06], [3.91, 3.86, 38.02], [3.91, 0.9, 37.76], [1.95, 10.57, 37.32], [3.91, 9.03, 37.0], [1.95, 3.97, 36.19], [3.91, 2.43, 35.85], [1.95, 1.05, 35.47], [1.95, 9.18, 35.22], [3.91, 8.69, 35.21], [3.91, 6.92, 34.93], [1.95, 5.59, 34.32], [3.91, 4.2, 33.61], [3.91, 9.66, 33.55], [1.95, 11.01, 33.34], [3.91, 1.59, 33.31], [3.91, 3.01, 32.25], [1.95, 3.18, 31.57], [1.96, 6.92, 32.59], [3.91, 7.91, 31.81], [1.95, 9.36, 31.41]], "relaxed_positions_A": [[1.96, 2.75, 8.59], [0.01, 1.4, 8.57], [0.01, 0.0, 10.51], [1.96, 4.15, 10.51], [1.96, 2.77, 12.46], [0.0, 1.38, 12.46], [0.0, 0.0, 14.42], [1.96, 4.15, 14.42], [1.96, 2.77, 16.37], [0.0, 1.38, 16.37], [0.0, 5.53, 18.33], [1.96, 4.15, 18.33], [1.96, 2.77, 20.28], [0.0, 1.38, 20.28], [0.0, 0.0, 22.24], [1.96, 4.15, 22.24], [1.96, 2.77, 24.19], [0.0, 1.38, 24.19], [3.91, 10.99, 26.11], [1.95, 4.22, 26.13], [1.95, 2.74, 27.99], [3.91, 1.42, 27.94], [3.91, 0.53, 30.11], [1.95, 3.98, 30.01], [1.96, 3.64, 7.34], [0.01, 0.52, 7.37], [1.96, 8.28, 8.59], [0.01, 6.93, 8.57], [0.01, 5.53, 10.51], [1.96, 9.68, 10.51], [1.96, 8.3, 12.46], [0.0, 6.91, 12.46], [0.0, 5.53, 14.42], [1.96, 9.68, 14.42], [1.96, 8.3, 16.37], [0.0, 6.91, 16.37], [0.0, 11.06, 18.33], [1.96, 9.68, 18.33], [1.96, 8.3, 20.28], [0.0, 6.91, 20.28], [0.0, 5.53, 22.24], [1.96, 9.68, 22.24], [1.96, 8.3, 24.19], [0.0, 6.91, 24.19], [3.91, 5.59, 26.17], [1.95, 9.61, 26.18], [1.95, 8.34, 28.27], [3.91, 6.85, 28.24], [3.91, 5.35, 30.19], [1.95, 10.19, 29.95], [1.96, 9.17, 7.34], [0.01, 6.05, 7.37], [3.91, 3.55, 53.15], [1.95, 4.87, 52.94], [0.01, 6.28, 52.29], [0.01, 9.9, 52.6], [1.95, 10.06, 52.16], [1.95, 0.57, 51.42], [3.91, 2.16, 51.24], [1.95, 3.54, 51.03], [1.96, 8.98, 50.75], [0.0, 7.47, 50.43], [1.96, 6.22, 49.64], [1.97, 4.46, 49.36], [3.91, 3.97, 49.34], [3.91, 0.97, 49.09], [1.95, 10.63, 48.69], [3.91, 9.09, 48.37], [1.95, 4.05, 47.57], [3.91, 2.52, 47.25], [1.95, 1.12, 46.81], [1.95, 9.23, 46.55], [3.91, 8.74, 46.51], [3.91, 7.06, 45.96], [1.96, 5.52, 45.53], [3.91, 4.17, 45.38], [3.91, 9.7, 44.88], [1.96, 11.05, 44.73], [3.91, 1.53, 44.28], [3.91, 3.21, 43.74], [1.95, 3.7, 43.7], [1.95, 6.66, 43.44], [3.91, 8.05, 43.01], [1.95, 9.58, 42.69], [3.91, 3.53, 41.89], [1.95, 5.06, 41.57], [0.0, 6.46, 41.13], [3.91, 9.41, 40.88], [1.96, 9.9, 40.83], [1.95, 0.51, 40.28], [3.91, 2.05, 39.86], [1.95, 3.4, 39.7], [1.95, 8.93, 39.2], [3.91, 7.59, 39.05], [1.95, 6.04, 38.62], [1.96, 4.36, 38.07], [3.91, 3.88, 38.03], [3.91, 0.92, 37.77], [1.95, 10.59, 37.33], [3.91, 9.05, 37.01], [1.95, 3.99, 36.2], [3.91, 2.46, 35.84], [1.95, 1.07, 35.49], [1.95, 9.14, 35.25], [3.91, 8.63, 35.23], [3.91, 6.85, 35.04], [1.95, 5.58, 34.27], [3.91, 4.14, 33.62], [3.91, 9.61, 33.59], [1.95, 10.93, 33.41], [3.91, 1.55, 33.3], [3.91, 2.95, 32.23], [1.95, 3.15, 31.6], [1.95, 7.02, 32.62], [3.91, 7.95, 31.73], [1.95, 9.42, 31.44]], "largest_force_eV_per_A": 0.059}, "notes_on_the_results": {"warnings": ["Alone, the slab of SiGe has states deep in its gap, as a face that isn't fully reconstructed does. Its bare levels, the dipole and the work may therefore be far from a real surface's, and so may the line-up where the crystals hardly bond."]}, "run_times": ["structure search with the learned potential PET-MAD and D3 (116 atoms): 298 s on 16 vCPUs (AMD EPYC).", "r²SCAN+rVV10 potentials and edges of a bulk crystal in our DFT code, 2 runs (2 to 32 atoms): 3 to 9 s each on 16 vCPUs (AMD EPYC).", "HSE06 band edges of a bulk crystal in our DFT code (2 atoms): 4 s on 16 vCPUs (AMD EPYC).", "HSE06 band edges of a bulk crystal in our DFT code (32 atoms): 17 s on 60 vCPUs (AMD EPYC).", "r²SCAN+rVV10 relaxation of a slab in our DFT code, 7 runs (52 to 116 atoms): 35 to 672 s each on 16 vCPUs (AMD EPYC, Intel Xeon).", "r²SCAN+rVV10 single point of a slab in our DFT code, 7 runs (52 to 116 atoms): 26 to 307 s each on 16 vCPUs (AMD EPYC, Intel Xeon)."]}